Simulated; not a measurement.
{"series": "Adsorption of C2H4 on β-Si₃N₄(0001)", "what_changes": "how the surface is ended", "about": "These values are gathered from the members' own records, and the series may have further members that aren't given here. A pair of members is compared in the methods that have both. The methods disagree on it if two put it in opposite orders, each by more than any stated margin, and it's otherwise too close to tell if one is within that margin. Signs are counted likewise. A percentage is null where the mean size is within the margin. Agreement between methods doesn't show that they're right.", "quantities": [{"quantity": "adsorption energy, in eV", "methods_and_checks": ["Plane-wave PAW DFT, with one adsorbate in a periodic slab's cell. A learned potential proposed the poses, r²SCAN+rVV10 relaxed the best, and the other functionals took its lowest structure, which they relaxed again on metals and left as it was elsewhere, so another form may be lower in them. Each value is for the lowest structure found in which the adsorbate stays whole, counted from the clean slab and the free adsorbate, and is negative for binding. A member that reacted in every start, or in effect in its lowest structure, is missing. Reactions weren't searched for and no barrier was calculated, so a member with no remark on a lower product may be only metastable too. Members can also differ in their cell, as each one's coverage shows, and unlike surfaces in their slab's thickness and in how fully they're ended."], "members": [{"member": "bare β-Si₃N₄(0001)", "note": "0.7 per nm²; C bonded to the surface's Si at 1.89 Å; counted from a metastable form of the clean slab; its class is unchecked against measurements", "r²SCAN+rVV10": -2.73, "rev-vdW-DF2": -2.58, "RPBE-D3": -2.36, "HSE06-D3": -2.87, "ωB97M-V": -2.72}, {"member": "β-Si₃N₄(0001) with 6.0 F and 6.0 NH per nm²", "note": "0.7 per nm²; no bond to the surface; its class is unchecked against measurements", "r²SCAN+rVV10": -0.28, "rev-vdW-DF2": -0.24, "RPBE-D3": -0.28, "HSE06-D3": -0.29, "ωB97M-V": -0.28}, {"member": "β-Si₃N₄(0001) with 6.0 NH₂ and 6.0 NH per nm²", "note": "0.7 per nm²; no bond to the surface; its class is unchecked against measurements", "r²SCAN+rVV10": -0.23, "rev-vdW-DF2": -0.19, "RPBE-D3": -0.24, "HSE06-D3": -0.25, "ωB97M-V": -0.23}, {"member": "β-Si₃N₄(0001) with 6.0 OH and 6.0 NH per nm²", "note": "0.7 per nm²; no bond to the surface; counted from a metastable form of the clean slab; its class is unchecked against measurements", "r²SCAN+rVV10": -0.29, "rev-vdW-DF2": -0.23, "RPBE-D3": -0.27, "HSE06-D3": -0.29, "ωB97M-V": -0.3}], "agreement": {"margin": 0.05, "all methods": {"on_each_member's_sign": {"agree": 4, "disagree": 0}, "on_each_pair's_order": {"agree": 3, "disagree": 0, "too_close_to_tell": 3}}, "rev-vdW-DF2 against r²SCAN+rVV10": {"on_each_member's_sign": {"agree": 4, "disagree": 0}, "on_each_pair's_order": {"agree": 3, "disagree": 0, "too_close_to_tell": 3}, "mean_difference": 0.0725, "mean_absolute_difference_as_percent_of_the_mean_size": 8.2, "mean_absolute_difference_in_changes_between_members_as_percent_of_their_mean_size": 4.7}, "RPBE-D3 against r²SCAN+rVV10": {"on_each_member's_sign": {"agree": 4, "disagree": 0}, "on_each_pair's_order": {"agree": 3, "disagree": 0, "too_close_to_tell": 3}, "mean_difference": 0.095, "mean_absolute_difference_as_percent_of_the_mean_size": 11.3, "mean_absolute_difference_in_changes_between_members_as_percent_of_their_mean_size": 15.4}, "HSE06-D3 against r²SCAN+rVV10": {"on_each_member's_sign": {"agree": 4, "disagree": 0}, "on_each_pair's_order": {"agree": 3, "disagree": 0, "too_close_to_tell": 3}, "mean_difference": -0.0425, "mean_absolute_difference_as_percent_of_the_mean_size": 4.8, "mean_absolute_difference_in_changes_between_members_as_percent_of_their_mean_size": 5.7}, "ωB97M-V against r²SCAN+rVV10": {"on_each_member's_sign": {"agree": 4, "disagree": 0}, "on_each_pair's_order": {"agree": 4, "disagree": 0, "too_close_to_tell": 2}, "mean_difference": 0.0, "mean_absolute_difference_as_percent_of_the_mean_size": 0.6, "mean_absolute_difference_in_changes_between_members_as_percent_of_their_mean_size": 0.8}}}]}